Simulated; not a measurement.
{"formula": "Ba6Zn5", "space_group": "Immm", "property": "orbital make-up of the electronic states", "method": {"name": "r²SCAN, with Löwdin's projections of the states", "program": "our DFT code", "known_error": "In our tests on 61 crystals, our DFT code and VASP agreed within 0.05 eV on a centre and 1 point on a share nine times in ten, but another choice of orbitals often changes a share by 10 to 60% of itself, and typically moves a centre by 0.1 eV, or by 0.3 for an early metal's d and 0.7 for a metal's p."}, "notes": ["Our DFT code projects the states on free atoms' orbitals, made orthogonal by Löwdin's method, and our own script averages over energy, so counts and shares are approximate."], "caution": "The crystal's structure or ground state is in some doubt; see the notes after the results.", "structure": {"cell": {"a": 5.784, "b": 8.158, "c": 17.288}, "sites": [["Ba", "4g", 0, 0.2438, 0], ["Ba", "8l", 0, 0.2534, 0.3318], ["Zn", "2b", 0, 0.5, 0.5], ["Zn", "4i", 0, 0, 0.1664], ["Zn", "4j", 0.5, 0, 0.3294]], "relaxed_in": "r²SCAN", "starting_structure": "a guess, made by putting other elements into a known structure and scaling its cell"}, "values": {"filled_shells": null, "shares_at_the_fermi_level_percent": null}, "ground_state": {"method": "r²SCAN", "program": "our DFT code", "energy_above_hull_meV_per_atom": 41, "magnetic_order": "ferromagnetic", "kind_of_order_is_decided_in_this_method": false}, "notes_on_the_results": {"notes": ["A run for this analysis departs from the ground state's: a moment differs by 0.47 μB. So one of the two isn't converged, or they are in different states. For that reason its figures, which follow, don't count as the crystal's values. Filled states per atom, of the shells that this analysis covers, with their centre, and in brackets their mean energies around the 10% and the 90% mark: Ba 5p, 6.0 electrons at −14.27 eV (−14.56 to −13.98); Zn 3d, 10.0 electrons at −7.22 eV (−7.27 to −7.13). Energies are from the Fermi level, and states are counted down to −17 eV. A shell may have gaps between its marks, and a little weight in a distant band can pull either one far out.", "A run for this analysis departs from the ground state's: a moment differs by 0.47 μB. So one of the two isn't converged, or they are in different states. For that reason its figures, which follow, don't count as the crystal's values. States at the Fermi level, per eV and per atom of each element: Ba 5d 1.010 and Zn 3d 0.006. So the states there are 66% Ba 5d and 34% in other orbitals. The d shell of Ba is wide enough to take in part of its neighbours' states, so its share can be too high. All the states, of both spins, per eV and atom: 0.836 at the Fermi level. Below it they average 0.888 over 0.3 eV and 0.716 over 1.5 eV, and above it 0.873 and 0.859. Within 1.5 eV of the Fermi level, and averaged over about 0.1 eV, that density is highest (1.17) at +0.75 eV, and stays above half of that from −1.08 to +1.38 eV. It is lowest (0.14) at the lower end of that range.", "The remaining notes are on the crystal's structure and ground state.", "The magnetic order is undecided, since no order with opposed spins was tried. DFT often gives a metal weak moments that the real one lacks, so this one's may not be real."]}, "run_times": {"this_property": ["Our DFT code, r²SCAN single point with density of states, 8 runs (11 atoms, 12×12×12 k-mesh for the density of states, spin-polarised): from 2.5 min (7×7×7 k-mesh) to 6.6 min (10×10×10 k-mesh) on 16 vCPUs (AMD EPYC), summing to 36 min.", "Of these, the runs added for the analysis of the shells (methods run: r²SCAN) used 5.0 vCPU-hours.", "Of these, the runs added for the analysis of the Fermi level (methods run: r²SCAN) used 4.6 vCPU-hours.", "A calculation may also rest on runs that weren't added for it."]}}